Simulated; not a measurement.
{"formula": "V6Zn", "space_group": "R-3", "property": "magnetocrystalline anisotropy and orbital moments", "method": {"name": "r²SCAN with spin–orbit coupling, in the projected form, by second variation, summed by tetrahedra, without the spins' canting", "program": "dft", "known_error": "On 20 ferromagnetic metals in our tests, given their measured structures and orders, it had the measured easy direction for 16 and the anisotropy constant within a factor of two for 10, but another order can reverse its sign. r²SCAN has no unique form for spins that can tilt. On 60 random magnets with small cells, in the DFT code but with smearing, older PAW data and coarser k-meshes, the spin–orbit part in its multicollinear form, which we trust less, differed from the projected form's by a median of 21%, and had the other sign for 6."}, "notes": ["The anisotropy is for 0 K, and includes the dipolar energy. We haven't tested the orbital moments against measurements."], "caution": "The crystal's structure or ground state is in some doubt; see the notes after the results.", "structure": {"cell": {"a": 11.458, "c": 2.492}, "sites": [["V", "18f", 0.0493, 0.2431, 0.6479], ["Zn", "3a", 0, 0, 0]], "relaxed_in": "r²SCAN", "starting_structure": "a guess, made by putting other elements into another crystal's structure, and relaxing or resizing it with learned potentials"}, "values": {"anisotropy_constant_MJ_per_m3": -0.076, "anisotropy_energy_meV_per_magnetic_atom": -0.0074, "easy_plane_at_right_angles_to": "c", "direction_is_clear_of_the_k_point_error": true, "orbital_moments_μB": {"spins along c": {"V": -0.011}, "spins along a": {"V": -0.01}}}, "ground_state": {"method": "r²SCAN", "program": "dft", "energy_above_hull_meV_per_atom": null, "magnetic_order": "antiferromagnetic"}, "notes_on_the_results": {"notes": ["In the calculated order, spins are opposed in all of the V–V pairs at 2.49 Å and in all at 2.57 Å. The real crystal's pattern can be another.", "Spin–orbit coupling is added to the collinear state by second variation. In r²SCAN the spin moments within atomic spheres are V ±0.67 μB.", "The spins lie in the plane at right angles to c. Along c they cost 0.0074 meV per magnetic atom more, so K = −0.076 MJ/m³, to within about 0.003 from the k-points and how they are summed.", "In meV per magnetic atom, the energy along a less that along c is made of −0.0001 from spin–orbit coupling in second variation with smearing, −0.0006 from removing the smearing and −0.0067 from the dipolar fields between the atoms (without a sample's shape). Half the change in each element's spin–orbit energy is V +0.0002, Zn −0.0003. That splits what two elements cause together equally between them, and would add up to the first part if second order were exact. The shares leave out what removing the smearing adds, so they are at best a rough guide to which element causes the anisotropy.", "Orbital moments are means over a site's atoms, projected on orthogonalised (Löwdin) atomic orbitals, in second variation, and positive where parallel to the atom's spin.", "The dipolar part is summed over the spin density of the run without spin–orbit coupling. It leaves out each atom's field on itself, taking an atom to be all the points that lie nearest to it. With touching spheres as the atoms, it would be −0.0072 meV per magnetic atom, in place of −0.0067.", "In its projected form, r²SCAN sees the spin density only along the direction that is being tested, so a tilt of the spins away from that direction has no exchange field. Symmetry lets the spins cant when they lie along some of these directions. The projected form leaves out the energy of that canting, which can exceed the whole anisotropy, and reverse its sign.", "The finest k-mesh has 2,000 points. The directions' energies are summed on it by tetrahedra, which have no smearing but converge more slowly with the k-mesh. The density, the spin and orbital moments and the elements' shares have a Gaussian smearing of 0.1 eV. The PAW data and the cutoff, of 429 eV, are the defaults of the DFT code.", "The remaining notes are on the crystal's structure and ground state.", "DFT often gives a metal weak moments that the real one lacks, so this one's may not be real.", "The energy above the hull isn't given."]}, "run_times": {"this_property": ["r²SCAN single point (14 atoms, 250 k-points, spin-polarised): 24 s on 4 vCPUs (Intel Xeon).", "NumPy and SciPy, dipolar sum over the spin density: 6 s on 4 vCPUs (Intel Xeon).", "r²SCAN single point with force-theorem magnetic anisotropy, continued from the converged state (14 atoms, 250 k-points, 2,000-point k-mesh for the non-self-consistent bands, spin-polarised): 6.5 min on 4 vCPUs (Intel Xeon).", "Together these used 28 vCPU-minutes."]}}